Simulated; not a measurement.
{"material": "Pm-3m PrMg(100) on I-42m Cu₂ZnGeSe₄(001)", "family": "metals on semiconductors and insulators", "design": {"substrate": "Cu2ZnGeSe4", "film": "PrMg", "fit": 1}, "method": "One abrupt interface between two stoichiometric slabs in vacuum, at 0 K, with the film strained to the substrate. Indices are on the axes of each space group's standard setting. Each crystal was relaxed beforehand in r²SCAN+rVV10 in VASP. The learned potential PET-MAD ranked its faces and endings, and with D3 chose the arrangement, and but for magnetic metals and some other magnets set the film's thinning and inner displacements and each slab's far face, which DFT holds as they are. r²SCAN+rVV10 in our DFT code (PAW, 480 eV, dipole correction) relaxed up to 6 Å on each side of the interface, and the same atoms of each slab alone, for up to three pairs of endings. The values are those of the pair with the highest work of separation less the cost of its two cuts, which is the potential's less what the bare slabs gain in DFT. Band edges are those of the unstrained bulk crystals in HSE06, plus any spin–orbit shift from r²SCAN in VASP, lined up by the atoms' potentials in each slab's middle, and followed to the interface along any field there.", "check_against_measurements": {"summary": "The barriers were compared with published measurements on 249 pairs, whatever face was measured and with a pair's two barriers related by its measured gap, and were 0.45 eV off for electrons and 0.53 for holes (root mean square), with the largest misses on wide gaps. Their differences between two substrates under one metal beat predicting none, though for electrons only narrowly without the gaps of over 5 eV, but those between two metals on one substrate didn't: they were 0.44 eV off against 0.38, though 70% of those measured at 0.2 eV or more had the right sign. The works were compared with those of 62 pairs, mostly from liquid drops on ceramics or glass and then raised by 28% (the median by which the solid metals' calculated surface energies exceed their liquids' measured surface tensions), and were 0.76 J/m² too high on average, most of all on nitrides, SiC and diamond, and their differences were worse than predicting none (1.04 against 0.54 J/m²). The dipole is unchecked. Where two metals' barriers were calculated to differ by 0.65 eV or more, the measured difference was typically a third of that, so a ranking of metals is the calculation's, and may not hold in real contacts. The 25 electron barriers that were calculated at 0.6 eV or less, with 1.5 eV or more for holes, were 0.5 eV too low on average. About a fifth of the library was added after this comparison: most of its magnets, ordered alloys and semimetals, every crystal of over 24 atoms, and those with Pr, Nd or a noble gas. Eleven electron barriers with those metals, seven of them Cr's, were then 0.77 eV off, or 0.43 without Cr on BN, which was 2.2 eV too low. Three more were stopped unfinished.", "properties": {"electron barrier": {"bar": "missed, with an error in a change of substrate of 0.63 eV, against a bar of 0.40 and 1.31 for predicting no change", "least_change_taken_as_resolved": "0.65 eV"}, "hole barrier": {"bar": "missed, with an error in a change of substrate of 0.80 eV, against a bar of 0.40 and 1.71 for predicting no change", "least_change_taken_as_resolved": "0.8 eV"}}, "failed": {"a barrier's change between two metals on one substrate": "an error of 0.44 eV, against a bar of 0.40 and 0.38 for predicting no change", "work of separation": "an error in a change of 1.04 J/m², against a bar of 0.45 and 0.54 for predicting no change"}}, "warnings": ["The 4f electrons of Pr are held in the core, as for a trivalent atom, by pslibrary's PAW files with an added f projector that was set by agreement with VASP.", "Nothing tests how far the two crystals would react in time, or whether this interface could be grown. Other faces, endings or oxygen contents can give very different values."], "caution": "Some of these results are doubtful; see the notes after them.", "substrate": {"formula": "Cu2ZnGeSe4", "space_group": "I-42m", "lattice_lengths_A": [5.562, 5.562, 11.136], "face": "(001)", "cells_in_the_ending": 1, "outer_planes_before_relaxing": "Cu, Se₂ at 1.3 Å, ZnGe at 2.8 Å (the cut goes through a plane of Cu₂, and leaves it partly filled, with Cu)", "on_the_relaxed_bare_face": "each element's outermost atom lies at a depth of 0.0 Å for Cu, 0.2 Å for Se, 1.6 Å for Zn and 1.7 Å for Ge", "hse06_gap_eV": 0.8, "r2scan_rvv10_gap_without_spin_orbit_coupling_eV": 0.11, "spin_orbit_coupling_included": true, "bare_ionisation_energy_eV": 5.18, "bare_electron_affinity_eV": 4.38}, "film": {"formula": "PrMg", "space_group": "Pm-3m", "lattice_lengths_A": [3.909, 3.909, 3.909], "face": "(100)", "cells_in_the_ending": 1, "outer_planes_before_relaxing": "Pr, Mg at 2.0 Å", "on_the_relaxed_bare_face": "each element's outermost atom lies at a depth of 0.0 Å for Pr and 1.8 Å for Mg", "note": "The lattice lengths are the unstrained crystal's, and the bare levels the strained film's.", "bare_work_function_eV": 2.58}, "fit": "2 cells of PrMg(100) on 1 of Cu₂ZnGeSe₄(001), with [01-1] along [100], in 30.9 Å² and 44 atoms; the film is strained by +0.6% and +0.6% in the plane and −1.1% along its normal", "values": {"electron_barrier_eV": 0.44, "hole_barrier_eV": 0.35, "work_of_separation_J_per_m2": 3.3, "shortest_distance_across_A": 2.91, "interface_dipole_eV": -2.25}, "standard_errors": {"electron_barrier_eV": 0.2, "hole_barrier_eV": 0.2, "interface_dipole_eV": 0.2}, "definitions": {"electron_barrier_eV": "The substrate's conduction edge less the Fermi level.", "hole_barrier_eV": "The Fermi level less the substrate's valence edge.", "work_of_separation_J_per_m2": "The energy to part the interface into two relaxed slabs, with the film still strained.", "shortest_distance_across_A": "The shortest distance between an atom of the substrate and one of the film.", "interface_dipole_eV": "How far joining raises the film's levels against the substrate's, from where a common vacuum level puts them.", "standard_errors": "Rough allowances for tied endings, a field in a slab, charge in r²SCAN's bands or a semimetal's gap on the k-mesh. They aren't statistical, and leave out the method's own error."}, "search": ["the learned potential PET-MAD, with D3's dispersion, relaxed 32 placings of 2 pairs of endings, and has a work of separation of 3.14 J/m² for this one", "Cu₂ZnGeSe₄ ends, before relaxing and in one cell of its face, in Cu, Se₂ at 1.3 Å, ZnGe at 2.8 Å (the cut goes through a plane of Cu₂, and leaves it partly filled, with Cu)", "PrMg ends, before relaxing and in one cell of its face, in Pr, Mg at 2.0 Å", "the potential has no spin, and was given La in place of Pr"], "other_endings": [], "bonding": "shortest distance across 2.91 Å (Pr–Se, the film's atom first); contacts within 1.17 times their covalent radii and 0.7 Å of both atoms' shortest: Pr–Se 25.9 per nm² at 2.91–2.94 Å, Mg–Se 6.5 per nm² at 2.98 Å, Pr–Cu 6.5 per nm² at 3.03–3.11 Å", "structure": {"cell_A": [[5.562, 0.0, 0.0], [0.0, 5.562, 0.0], [0.0, 0.0, 46.08]], "symbols": "Cu Se Se Zn Ge Se Se Cu Cu Se Se Zn Ge Se Se Cu Cu Se Se Zn Ge Se Se Cu Cu Se Se Zn Ge Se Se Cu Mg Pr Mg Pr Mg Pr Mg Pr Mg Pr Mg Pr", "substrate_atoms": 32, "positions_from_the_learned_potential_A": [[2.78, 0.02, 6.78], [1.17, 4.06, 6.97], [4.4, 1.51, 6.97], [2.78, 2.78, 8.39], [5.56, 5.56, 8.45], [4.18, 4.2, 9.88], [1.37, 1.36, 9.88], [5.56, 2.78, 11.23], [2.78, 5.56, 11.23], [4.14, 1.42, 12.57], [1.42, 4.14, 12.57], [5.56, 5.56, 14.01], [2.78, 2.78, 14.01], [1.42, 1.42, 15.45], [4.14, 4.14, 15.45], [2.78, 5.56, 16.79], [5.56, 2.78, 16.79], [1.36, 4.2, 18.14], [4.2, 1.36, 18.14], [2.78, 2.78, 19.58], [5.56, 5.56, 19.58], [4.2, 4.2, 21.02], [1.36, 1.36, 21.02], [5.51, 2.74, 22.37], [2.74, 5.51, 22.37], [4.1, 1.39, 23.72], [1.38, 4.1, 23.73], [0.53, 0.54, 24.93], [2.77, 2.77, 25.22], [3.09, 0.3, 28.2], [0.33, 3.06, 28.21], [1.58, 1.55, 26.73], [3.11, 0.29, 39.3], [3.1, 3.07, 37.28], [3.1, 0.29, 35.28], [3.11, 3.08, 33.29], [3.07, 0.32, 31.31], [3.12, 3.08, 29.07], [0.32, 3.07, 39.3], [0.32, 0.29, 37.28], [0.32, 3.07, 35.28], [0.31, 0.28, 33.3], [0.35, 3.04, 31.3], [0.29, 0.27, 29.13]], "relaxed_positions_A": [[2.78, 0.02, 6.78], [1.17, 4.06, 6.97], [4.4, 1.51, 6.97], [2.78, 2.78, 8.39], [5.56, 5.56, 8.45], [4.18, 4.2, 9.88], [1.37, 1.36, 9.88], [5.56, 2.78, 11.23], [2.78, 5.56, 11.23], [4.14, 1.42, 12.57], [1.42, 4.14, 12.57], [5.56, 5.56, 14.01], [2.78, 2.78, 14.01], [1.42, 1.42, 15.45], [4.14, 4.14, 15.45], [2.78, 5.56, 16.79], [5.56, 2.78, 16.79], [1.36, 4.2, 18.14], [4.2, 1.36, 18.14], [2.78, 2.78, 19.58], [5.56, 5.56, 19.58], [4.2, 4.2, 21.02], [1.36, 1.36, 21.02], [5.52, 2.77, 22.36], [2.77, 5.52, 22.37], [4.13, 1.41, 23.72], [1.41, 4.12, 23.72], [0.6, 0.59, 24.9], [2.76, 2.75, 25.22], [3.05, 0.25, 28.23], [0.27, 3.03, 28.23], [1.6, 1.58, 26.78], [3.07, 0.26, 39.03], [3.07, 3.04, 37.01], [3.06, 0.26, 35.01], [3.07, 3.04, 33.12], [3.04, 0.27, 31.21], [3.06, 3.04, 29.11], [0.29, 3.04, 39.03], [0.29, 0.26, 37.01], [0.28, 3.04, 35.01], [0.28, 0.26, 33.12], [0.3, 3.02, 31.21], [0.26, 0.24, 29.14]], "largest_force_eV_per_A": 0.071}, "notes_on_the_results": {"known_limit": "Against measurements of liquid metals on crystals with a gap, this method's works of separation did worse than predicting no change. They are those of ideal, clean faces, and can be many times the measured ones, above all on diamond, SiC and nitrides. Our DFT code often warns that a k-mesh, which is shifted off Γ, lacks the crystal's symmetry. For 107 bulk crystals with that warning, the HSE06 gaps were within 0.1 eV of VASP's. Its effect on the slabs is untested. ", "warnings": ["Cu₂ZnGeSe₄'s bare levels, and so the dipole, are those of its partly filled plane, and may be far from a real surface's. So may the line-up, where the crystals hardly bond.", "The Fermi level has reached r²SCAN's own valence band, whose carriers hold it back, so the barriers are less sure. The edges are read just behind the relaxed atoms.", "The joined cell has rearranged, moving an atom of Se in Cu₂ZnGeSe₄ by 2.6 Å, and another search could end elsewhere.", "The crystals have begun to react or mix, and the values include that. These atoms have lost at least half of their shortest bonds to their own crystal, and are bonded to the other: 1 Se of Cu₂ZnGeSe₄ (from Zn to Pr) and 1 Se of Cu₂ZnGeSe₄ (from Ge to Pr).", "Alone, the slab of Cu₂ZnGeSe₄ has rearranged, moving an atom of Cu by 4.1 Å. Its bare levels are that slab's, and the work is measured against it."]}, "run_times": ["structure search with the learned potential PET-MAD and D3 (44 atoms): 152 s on 16 vCPUs (AMD EPYC).", "r²SCAN+rVV10 potentials and edges of a bulk crystal in our DFT code (8 atoms): 9 s on 16 vCPUs (Intel Xeon).", "HSE06 band edges of a bulk crystal in our DFT code (8 atoms): 12 s on 16 vCPUs (AMD EPYC).", "r²SCAN+rVV10 relaxation of a slab in our DFT code, 2 runs (32 to 44 atoms): 58 to 239 s each on 16 vCPUs (Intel Xeon).", "r²SCAN+rVV10 single point of a slab in our DFT code, 2 runs (32 to 44 atoms): 71 to 123 s each on 16 vCPUs (Intel Xeon).", "r²SCAN+rVV10 relaxation of a slab in our DFT code (12 atoms): 57 s on 16 vCPUs (Intel Xeon).", "r²SCAN+rVV10 single point of a slab in our DFT code (12 atoms): 43 s on 16 vCPUs (Intel Xeon)."]}